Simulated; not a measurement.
{"series": "Reactions with SiH4 in the gas: exchange of ligands, by its Si–H, at a precursor's I", "what_changes": "the precursor, which may be a fragment of one or the product of its earlier exchanges, and may never have been made", "about": "These values are gathered from the members' own records, and the series may have further members that aren't given here. A pair of members is compared in the methods that have both. The methods disagree on it if two put it in opposite orders, each by more than any stated margin, and it's otherwise too close to tell if one is within that margin. Signs are counted likewise. A percentage is null where the mean size is within the margin. Agreement between methods doesn't show that they're right.", "quantities": [{"quantity": "the reaction's enthalpy at 298 K, in kJ/mol", "methods_and_checks": ["Single points in def2-TZVPD in PySCF, on ωB97X-D3(BJ) structures (or in a few cases ωB97X-V's) that the learned potential OrbMol-v2 proposed, with harmonic thermal terms. Each is one reaction of free molecules in the gas, which was listed by rule, and the pair may react faster in another way. Against measurements on small molecules, ωB97M-V missed three of our five marks. Its reaction enthalpies are off by 7 kJ/mol on average (8%) in 27 cases with no transition metal, which passed, and by 20 (24%) in 14 with one, which missed. Its 16 rates of abstraction are off threefold on average, which passed. Its 12 other rates are off twentyfold, and their changes between like cases by 106%, which missed. The worst are its only two of transition metals: Ti(NMe2)4 with NH3 is ten million times too slow, for no known reason, and Fe(CO)4 with H2, which changes spin, 20,000 times too fast. Its 20 activation energies are off by 7 kJ/mol (42%), which missed. In that order CCSD(T), which lacks that Ti case, is off by 6%, 16%, elevenfold, eightfold and 21%. Four more cases have no calculated rate. Nearly all the rates are of silanes and germanes, and none is of Mo, W, Ru, Rh or Ir, nor of an exchange between centres, a silylation, an addition to an oxo or a transfer of O."], "members": [{"member": "HfH2I2 + SiH4 → HfH3I + SiH3I", "note": "Its own record has doubts.", "ωB97M-V": 122.8, "PW6B95-D3(BJ)": 129.2, "PBE0-D3(BJ)": 125.6, "r²SCAN-D4": 130.6}, {"member": "HfH3I + SiH4 → HfH4 + SiH3I", "ωB97M-V": 125.0, "PW6B95-D3(BJ)": 129.7, "PBE0-D3(BJ)": 126.1, "r²SCAN-D4": 131.6}, {"member": "HfHI3 + SiH4 → HfH2I2 + SiH3I", "ωB97M-V": 118.1, "PW6B95-D3(BJ)": 126.3, "PBE0-D3(BJ)": 122.6, "r²SCAN-D4": 126.4}, {"member": "MoH(O)2I + SiH4 → MoH2(O)2 + SiH3I", "ωB97M-V": 67.0, "PW6B95-D3(BJ)": 77.4, "PBE0-D3(BJ)": 73.7, "r²SCAN-D4": 80.7}, {"member": "TaH2I3 + SiH4 → TaH3I2 + SiH3I", "ωB97M-V": 68.2, "PW6B95-D3(BJ)": 86.6, "PBE0-D3(BJ)": 80.3, "r²SCAN-D4": 85.8}, {"member": "TaH3I2 + SiH4 → TaH4I + SiH3I", "ωB97M-V": 108.2, "PW6B95-D3(BJ)": 119.5, "PBE0-D3(BJ)": 116.9, "r²SCAN-D4": 121.3}, {"member": "TaHI4 + SiH4 → TaH2I3 + SiH3I", "ωB97M-V": 52.2, "PW6B95-D3(BJ)": 65.2, "PBE0-D3(BJ)": 59.5, "r²SCAN-D4": 59.3}, {"member": "TiH2I2 + SiH4 → TiH3I + SiH3I", "note": "Its own record has doubts.", "ωB97M-V": 111.9, "PW6B95-D3(BJ)": 124.1, "PBE0-D3(BJ)": 121.0, "r²SCAN-D4": 130.5}, {"member": "TiH3I + SiH4 → TiH4 + SiH3I", "ωB97M-V": 114.1, "PW6B95-D3(BJ)": 124.2, "PBE0-D3(BJ)": 121.2, "r²SCAN-D4": 131.3}, {"member": "TiHI3 + SiH4 → TiH2I2 + SiH3I", "ωB97M-V": 103.3, "PW6B95-D3(BJ)": 119.5, "PBE0-D3(BJ)": 116.0, "r²SCAN-D4": 125.3}], "agreement": {"margin": 4.0, "all methods": {"on_each_member's_sign": {"agree": 10, "disagree": 0}, "on_each_pair's_order": {"agree": 31, "disagree": 1, "too_close_to_tell": 13}}, "PW6B95-D3(BJ) against ωB97M-V": {"on_each_member's_sign": {"agree": 10, "disagree": 0}, "on_each_pair's_order": {"agree": 36, "disagree": 0, "too_close_to_tell": 9}, "mean_difference": 11.1, "mean_absolute_difference_as_percent_of_the_mean_size": 11.2, "mean_absolute_difference_in_changes_between_members_as_percent_of_their_mean_size": 16.8}, "PBE0-D3(BJ) against ωB97M-V": {"on_each_member's_sign": {"agree": 10, "disagree": 0}, "on_each_pair's_order": {"agree": 36, "disagree": 0, "too_close_to_tell": 9}, "mean_difference": 7.21, "mean_absolute_difference_as_percent_of_the_mean_size": 7.3, "mean_absolute_difference_in_changes_between_members_as_percent_of_their_mean_size": 14.9}, "r²SCAN-D4 against ωB97M-V": {"on_each_member's_sign": {"agree": 10, "disagree": 0}, "on_each_pair's_order": {"agree": 33, "disagree": 1, "too_close_to_tell": 11}, "mean_difference": 13.2, "mean_absolute_difference_as_percent_of_the_mean_size": 13.3, "mean_absolute_difference_in_changes_between_members_as_percent_of_their_mean_size": 22.2}}}, {"quantity": "the enthalpy of the fastest path's highest saddle over the free reactants at 298 K, in kJ/mol", "methods_and_checks": ["Single points in def2-TZVPD in PySCF, on ωB97X-D3(BJ) structures (or in a few cases ωB97X-V's) that the learned potential OrbMol-v2 proposed, with harmonic thermal terms. Each is one reaction of free molecules in the gas, which was listed by rule, and the pair may react faster in another way. Against measurements on small molecules, ωB97M-V missed three of our five marks. Its reaction enthalpies are off by 7 kJ/mol on average (8%) in 27 cases with no transition metal, which passed, and by 20 (24%) in 14 with one, which missed. Its 16 rates of abstraction are off threefold on average, which passed. Its 12 other rates are off twentyfold, and their changes between like cases by 106%, which missed. The worst are its only two of transition metals: Ti(NMe2)4 with NH3 is ten million times too slow, for no known reason, and Fe(CO)4 with H2, which changes spin, 20,000 times too fast. Its 20 activation energies are off by 7 kJ/mol (42%), which missed. In that order CCSD(T), which lacks that Ti case, is off by 6%, 16%, elevenfold, eightfold and 21%. Four more cases have no calculated rate. Nearly all the rates are of silanes and germanes, and none is of Mo, W, Ru, Rh or Ir, nor of an exchange between centres, a silylation, an addition to an oxo or a transfer of O."], "members": [{"member": "HfHI3 + SiH4 → HfH2I2 + SiH3I", "ωB97M-V": 88.3, "PW6B95-D3(BJ)": 72.0, "PBE0-D3(BJ)": 70.3, "r²SCAN-D4": 82.3}, {"member": "MoH(O)2I + SiH4 → MoH2(O)2 + SiH3I", "ωB97M-V": 80.8, "PW6B95-D3(BJ)": 73.8, "PBE0-D3(BJ)": 66.3, "r²SCAN-D4": 76.9}, {"member": "TaH2I3 + SiH4 → TaH3I2 + SiH3I", "ωB97M-V": 77.6, "PW6B95-D3(BJ)": 67.9, "PBE0-D3(BJ)": 64.4, "r²SCAN-D4": 81.9}, {"member": "TaH3I2 + SiH4 → TaH4I + SiH3I", "ωB97M-V": 53.7, "PW6B95-D3(BJ)": 36.7, "PBE0-D3(BJ)": 34.0, "r²SCAN-D4": 48.0}, {"member": "TaHI4 + SiH4 → TaH2I3 + SiH3I", "ωB97M-V": 77.6, "PW6B95-D3(BJ)": 71.1, "PBE0-D3(BJ)": 68.7, "r²SCAN-D4": 83.1}, {"member": "TiH3I + SiH4 → TiH4 + SiH3I", "ωB97M-V": 77.1, "PW6B95-D3(BJ)": 63.4, "PBE0-D3(BJ)": 58.6, "r²SCAN-D4": 71.5}, {"member": "TiHI3 + SiH4 → TiH2I2 + SiH3I", "ωB97M-V": 74.2, "PW6B95-D3(BJ)": 57.9, "PBE0-D3(BJ)": 54.6, "r²SCAN-D4": 72.3}], "agreement": {"margin": 4.0, "all methods": {"on_each_member's_sign": {"agree": 7, "disagree": 0}, "on_each_pair's_order": {"agree": 9, "disagree": 1, "too_close_to_tell": 11}}, "PW6B95-D3(BJ) against ωB97M-V": {"on_each_member's_sign": {"agree": 7, "disagree": 0}, "on_each_pair's_order": {"agree": 10, "disagree": 0, "too_close_to_tell": 11}, "mean_difference": -12.4, "mean_absolute_difference_as_percent_of_the_mean_size": 16.3, "mean_absolute_difference_in_changes_between_members_as_percent_of_their_mean_size": 48.3}, "PBE0-D3(BJ) against ωB97M-V": {"on_each_member's_sign": {"agree": 7, "disagree": 0}, "on_each_pair's_order": {"agree": 10, "disagree": 0, "too_close_to_tell": 11}, "mean_difference": -16.1, "mean_absolute_difference_as_percent_of_the_mean_size": 21.2, "mean_absolute_difference_in_changes_between_members_as_percent_of_their_mean_size": 41.9}, "r²SCAN-D4 against ωB97M-V": {"on_each_member's_sign": {"agree": 7, "disagree": 0}, "on_each_pair's_order": {"agree": 10, "disagree": 0, "too_close_to_tell": 11}, "mean_difference": -1.9, "mean_absolute_difference_as_percent_of_the_mean_size": 6.2, "mean_absolute_difference_in_changes_between_members_as_percent_of_their_mean_size": 49.5}}}]}